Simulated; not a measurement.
{"property": "nucleation of a metal on a surface: a small cluster, flat against heaped", "metal": "Bi", "atoms": 6, "substrate": "Mo(110), with half a layer of O in threefold hollows (2×1)", "series": ["Bi clusters on Mo(110), with half a layer of O in threefold hollows (2×1), by the number of atoms", "Clusters of 6 atoms on Mo(110), with half a layer of O in threefold hollows (2×1), by the metal", "Clusters of 6 Bi atoms, by the substrate"], "slab": "The slab was cut from the bulk crystal, with 4 atomic layers. The lowest 2 are held at the bulk's places. Its cell has 72 atoms. The pattern of O is borrowed from W(110).", "method": "Plane-wave PAW DFT, with a dipole correction, a 3×3 k-mesh and 0.15 eV of Gaussian smearing, from which the energies are extrapolated to none. r²SCAN+rVV10 (cutoff 570 eV) chose the structures. RPBE (510 eV) and PBEsol (510 eV) relaxed those again wherever they give a value, with no wider search. All are on r²SCAN+rVV10's lattice. In the DFT code each final energy had a search for lower electronic states with collinear spins, which doesn't try every magnetic order. There is no spin–orbit, zero-point or thermal term, and no vibrations were calculated. The free atom is in each method's lowest state, which needn't be the real atom's.", "search": "The learned potentials PET-MAD-S v1.6.0 and PET-OMat-S v1.0.0 (with D3) and a third one relaxed 490 random, grown and altered starts, and any that split or came within 4.3 Å of its periodic image was dropped. r²SCAN+rVV10 at 450 eV on a 2×2 k-mesh shifted off Γ began to relax 23 of their low structures, and went on with 6, of which 3 had the full settings. A potential also chose some of the relaxations' steps, but every structure here ends on DFT's own forces (at most 0.06 eV/Å, or 0.08 in the other relaxed methods).", "definitions": "A cluster is heaped if an atom sits on top of others, or stands over 1.2 Å above one and clearly further from the slab, so an upright one counts. Any other is called flat, and can be tilted, puckered or even three-dimensional. Either may be a saddle. One under which a bond of the slab has parted counts apart, as reacted. Reactions, alloying and defects weren't searched for. But for their difference, the energies are of the lower of flat and heaped, and a positive binding is a gain.", "known_errors": "This method missed our own marks against measurements. In r²SCAN+rVV10, dimers' binding on metals had a median error of 47% (0.09 eV; always guessing the measured median gives 34%), too strong in 6 of 14, with the right sign in 10 of 11 changes over 0.1 eV. Lone atoms' binding, nearly all on metals, had a median error of 26% (0.53 eV; always guessing the measured median gives 15%), too strong in 21 of 26, with the right sign in 48 of 62 changes over 0.1 eV. Whether the flat cluster of six is the lower gave the observed wetting in 50 of 59 pairs, and wrongly said 'wets' in 9 and 'does not wet' in 0, while guessing that metals alone are wetted gets 50. No nitride, silica or passivated face was among these. A search of twice the effort from another seed, on 25 random pairs of this sort, ended over 0.1 eV lower for 8 of 129 structures and as much higher for 1 (by at most 1.2 eV, or 11% of that one's binding against free atoms). It found 6 forms that the first hadn't, and missed 3. With a denser mesh (and a metal one layer thicker) or a wider sheet, the binding per atom of 12 clusters of four against free atoms moved by at most 0.09 eV (2%). Heaped less flat moved by at most 0.11 eV (10% of its mean size), but for one case whose new search missed the lowest heap, by 2.0 eV.", "doubts": ["Some of these results are doubtful; see the notes after them."], "note": "Its flat form's atoms differ in height by 1.4 Å, so that form isn't a level layer.", "energies_eV": {"heaped less flat, for the whole cluster (positive if flat is lower)": {"r²SCAN+rVV10": 0.47, "PBEsol": 0.5}, "binding per atom, against lone adatoms": {"r²SCAN+rVV10": -0.12, "RPBE": -0.11, "PBEsol": -0.13}, "binding of the last atom, against a lone adatom": {"r²SCAN+rVV10": 0.02, "RPBE": -0.07, "PBEsol": 0.0}, "binding per atom, against free atoms": {"r²SCAN+rVV10": 2.8, "RPBE": 2.14, "PBEsol": 3.14}, "binding against two clusters, of 4 and 2 atoms": {"r²SCAN+rVV10": -0.01, "RPBE": -0.05, "PBEsol": 0.01}, "binding against two clusters, of 3 and 3 atoms": {"r²SCAN+rVV10": -0.41, "RPBE": -0.35, "PBEsol": -0.63}}, "agreement_on_the_sign": {"heaped less flat, for the whole cluster (positive if flat is lower)": "all 2 methods agree", "binding per atom, against lone adatoms": "all 3 methods agree"}, "changes_of_form": ["In RPBE the flat cluster became heaped."], "structures_in_r²SCAN+rVV10": {"surface_cell_ang": [[10.89, 0.0], [-3.63, 10.27]], "flat": {"shape": "three-dimensional", "raised_atoms": 0, "distances_between_neighbours_ang": [3.0, 3.04, 3.1, 3.16, 3.24, 3.25, 3.4], "each_atom's_nearest_in_the_slab_ang": ["Mo 3.01, Mo 3.06, Mo 3.07, O 3.22, O 3.29", "Mo 2.79, Mo 2.90, O 2.94, Mo 2.98", "Mo 2.93, Mo 3.01, O 3.14, O 3.21, Mo 3.27, O 3.30", "O 2.51", "Mo 2.98, O 3.04, Mo 3.12, Mo 3.14, O 3.15, O 3.38", "O 2.90, Mo 2.92, Mo 3.18"], "heights_over_the_clean_slab's_highest_atom_but_H_ang": [1.38, 1.17, 1.51, 2.57, 1.47, 1.58], "largest_move_of_a_slab_atom_but_H_ang": 0.16, "bader_charge_e": 0.52, "atoms'_Hirshfeld_moments_muB": [0.0, 0.0, 0.0, 0.0, 0.0, 0.0], "moment_of_the_cell_muB": 0.0, "work_function_eV": 4.2, "binding_within_the_cluster_lifted_off_and_frozen_eV": 7.25, "binding_of_that_frozen_cluster_to_the_slab_eV": 9.54, "distance_to_its_periodic_image_ang": 4.5, "atoms_from_its_middle_ang": ["Bi -3.04 -0.59 -0.24", "Bi 0.47 4.71 -0.44", "Bi 1.64 1.53 -0.10", "Bi -0.05 -1.03 0.96", "Bi -1.90 -3.36 -0.14", "Bi 2.88 -1.25 -0.03"], "nearest_slab_atoms_ang": ["O -0.11 -0.87 -1.55", "Mo 1.12 6.08 -2.79", "Mo -0.67 3.34 -2.73", "O 5.27 -0.80 -1.61", "Mo 3.81 -1.68 -2.76", "Mo 2.90 0.91 -2.67", "O -2.18 4.26 -1.61", "Mo -0.71 -4.19 -2.74", "Mo 2.02 3.49 -2.69", "Mo -2.53 0.93 -2.78", "Mo 0.28 0.80 -2.70", "O 0.79 -3.45 -1.57", "Mo -1.63 -1.66 -2.74", "Mo -4.28 -1.79 -2.78", "O -1.14 1.75 -1.55", "Mo -3.36 -4.34 -2.74", "O -4.71 -3.38 -1.56", "Mo 1.24 -1.78 -2.71", "O 4.47 1.77 -1.59", "Mo -1.48 5.93 -2.72", "O 3.53 4.29 -1.56"]}, "heaped": {"shape": "three-dimensional", "raised_atoms": 1, "distances_between_neighbours_ang": [3.03, 3.03, 3.05, 3.1, 3.1, 3.38], "each_atom's_nearest_in_the_slab_ang": ["Mo 2.85, Mo 2.94, O 3.03, O 3.07, Mo 3.09", "Mo 2.97, O 3.06, Mo 3.14, O 3.32", "O 3.01, O 3.38", "Mo 3.03, O 3.15, Mo 3.17, Mo 3.30", "O 3.07, Mo 3.08, Mo 3.13, O 3.13, Mo 3.14", "Mo 2.80, O 2.88, Mo 2.90, Mo 2.96, O 3.22"], "heights_over_the_clean_slab's_highest_atom_but_H_ang": [1.31, 1.59, 2.83, 1.61, 1.48, 1.17], "largest_move_of_a_slab_atom_but_H_ang": 0.14, "bader_charge_e": 0.44, "atoms'_Hirshfeld_moments_muB": [0.0, 0.0, 0.0, 0.0, 0.0, 0.0], "moment_of_the_cell_muB": 0.0, "work_function_eV": 4.32, "binding_within_the_cluster_lifted_off_and_frozen_eV": 7.42, "binding_of_that_frozen_cluster_to_the_slab_eV": 8.89, "distance_to_its_periodic_image_ang": 4.5, "atoms_from_its_middle_ang": ["Bi 3.96 -2.09 -0.35", "Bi -1.37 -2.42 -0.07", "Bi 0.39 -0.28 1.16", "Bi -2.37 0.46 -0.06", "Bi 2.98 0.76 -0.19", "Bi -3.59 3.57 -0.49"], "nearest_slab_atoms_ang": ["Mo -2.94 4.97 -2.83", "Mo 5.23 -2.78 -2.81", "O -6.21 3.19 -1.64", "Mo -4.74 2.23 -2.79", "Mo 2.56 -2.90 -2.81", "Mo -2.06 2.37 -2.73", "Mo -0.24 -2.77 -2.80", "O 0.31 0.67 -1.70", "Mo -1.19 -0.20 -2.76", "O 6.70 -1.98 -1.66", "O 1.20 -1.94 -1.67", "Mo 4.28 -0.22 -2.79", "Mo 3.36 2.35 -2.85", "O 5.77 0.61 -1.60", "Mo -2.85 -2.89 -2.80", "Mo 1.66 -0.31 -2.83", "Mo -3.78 -0.30 -2.79", "O -1.48 5.74 -1.60", "Mo -5.56 4.82 -2.76", "O -0.51 3.21 -1.62", "O -3.37 -4.54 -1.65"]}}, "lone_adatom": {"binding_against_the_free_atom_eV": {"r²SCAN+rVV10": 2.92, "RPBE": 2.24, "PBEsol": 3.27}, "in_r²SCAN+rVV10": {"each_atom's_nearest_in_the_slab_ang": ["Mo 2.80, Mo 2.86, Mo 2.92, O 2.97"], "heights_over_the_clean_slab's_highest_atom_but_H_ang": [1.17], "largest_move_of_a_slab_atom_but_H_ang": 0.16, "bader_charge_e": 0.09, "atoms'_Hirshfeld_moments_muB": [0.0], "moment_of_the_cell_muB": 0.0, "work_function_eV": 4.92}}, "free_atom's_unpaired_electrons": {"r²SCAN+rVV10": 3.0, "RPBE": 3.0, "PBEsol": 3.0}, "clean_slab_in_r²SCAN+rVV10": {"work_function_eV": 5.16}, "other_runs": "Those of the lone adatom, the clean slab and the other references are in this pair's record of two atoms, and each smaller cluster's in its own.", "notes_on_the_results": {"doubts": ["With 4, 5 and 6 Bi a learned potential gave a lower structure that came too near its periodic image, such as an endless chain, so a larger cell may hold a lower and longer shape.", "With 5 Bi a reacted structure lies lower in r²SCAN+rVV10, so the intact ones that the energies use are only metastable."]}, "run_times": ["relaxations with a learned potential, and not DFT, 5 runs (78 atoms): 1 to 17 s each on one shared H100.", "search for a cluster's structures on the learned potential PET-MAD-S v1.6.0 (78 atoms): 451 s on 8 vCPUs (AMD EPYC).", "search for a cluster's structures on the learned potential PET-OMat-S v1.0.0 (78 atoms): 707 s on 8 vCPUs (AMD EPYC).", "r²SCAN+rVV10 points of a first look at a cluster, in the DFT code, 10 runs (78 atoms): 10 to 14 s each on one H100.", "r²SCAN+rVV10 points of a first look at a cluster (first steps chosen on PET-OMat-S v1.0.0, corrected to them), in the DFT code, 8 runs (78 atoms): 16 to 21 s each on one H100.", "r²SCAN+rVV10 points of a first look at a cluster (first steps chosen on PET-MAD-S v1.6.0, corrected to them), in the DFT code, 5 runs (78 atoms): 18 to 23 s each on one H100.", "r²SCAN+rVV10 points that relax a cluster (first steps chosen on PET-MAD-S v1.6.0, corrected to them), in the DFT code, 2 runs (78 atoms): 15 to 19 s each on one H100.", "r²SCAN+rVV10 points that relax a cluster (first steps chosen on PET-OMat-S v1.0.0, corrected to them), in the DFT code, 2 runs (78 atoms): 27 to 34 s each on one H100.", "r²SCAN+rVV10 points that relax a cluster, in the DFT code (78 atoms): 10 s on one H100.", "r²SCAN+rVV10 points that relax a cluster, with the search for lower states (first steps chosen on PET-OMat-S v1.0.0, corrected to them), in the DFT code (78 atoms): 65 s on one H100.", "r²SCAN+rVV10 points that relax a cluster, with the search for lower states (first steps chosen on PET-MAD-S v1.6.0, corrected to them), in the DFT code (78 atoms): 56 s on one H100.", "r²SCAN+rVV10 points that relax a cluster, with the search for lower states, in the DFT code (78 atoms): 50 s on one H100.", "RPBE points that relax a cluster, with the search for lower states (first steps chosen on PET-OMat-S v1.0.0, corrected to them), in the DFT code (78 atoms): 48 s on one H100.", "PBEsol points that relax a cluster, with the search for lower states (first steps chosen on PET-OMat-S v1.0.0, corrected to them), in the DFT code (78 atoms): 45 s on one H100.", "r²SCAN+rVV10 single points of a cluster lifted off its slab, with the search for lower states, in the DFT code, 2 runs (6 atoms): 16 to 32 s each on one H100.", "RPBE points that relax a cluster, with the search for lower states, in the DFT code (78 atoms): 33 s on one H100.", "PBEsol points that relax a cluster, with the search for lower states, in the DFT code (78 atoms): 29 s on one H100."]}